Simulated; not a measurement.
{"series": "Thermal ALD from Ir(acac)3 and NH3", "what_changes": "the film or its face", "about": "These values are gathered from the members' own records, and the series may have further members that aren't given here. A pair of members is compared in the methods that have both. The methods disagree on it if two put it in opposite orders, each by more than any stated margin, and it's otherwise too close to tell if one is within that margin. Signs are counted likewise. A percentage is null where the mean size is within the margin. Agreement between methods doesn't show that they're right.", "quantities": [{"quantity": "the lowest temperature at which the film grows, limited or not, in K", "methods_and_checks": ["Our own mean-field simulations of thermal ALD on one face of the film, every 25 °C from 50 to 650 °C, with rate constants from plane-wave DFT: rev-vdW-DF2's structures and vibrations, and each functional's single points. Doses are 10 Pa of the precursor for 2 s and 100 Pa of each co-reactant for 10 s. optB88-vdW is close kin to rev-vdW-DF2, and RPBE has no dispersion, which can give a molecule a false barrier to landing. The model has only the film's own surface and buries free carbon only where a quantity says so, so it can miss the decomposition that ends a real window. It assumes that by-products never return, so that an uphill cycle can run, that a dose of Si or B limits itself, and that just one layer of a compound film can react in a cycle, and mixes freely. It also assumes that H and a co-reactant's own species don't crowd the precursor's, though in DFT's layers they do. Many windows rest on that, so a note gives rev-vdW-DF2's value with shared crowding where it differs. Each cycle has its own list of steps, whose choice can change a carbon-bearing precursor's growth hundreds of times, and decide whether there is any. A full layer can jam, since a step's products need their whole size in it, which can give a false lack of growth. Growth can be very sensitive to those sizes: making one residue 7% smaller cut one cycle's a hundredfold, and giving fragments that differ only in H their own sizes, in place of one, moved some onsets by over 200 K, in several functionals alike. Growth counts as the film's where it's near its composition, the precursor doesn't go on depositing with its residues, and no one foreign solid stays favoured, with over one atom a nm² of its foreign elements on the face, through all the doses (in unlimited growth, the precursor's) of the last cycle, or of most of the last ones where they swing. One usually is after some dose, so a real film may be impure. Growth doesn't count as self-limited where a longer dose of the precursor, or of a co-reactant with Al or Zn, was found to raise the deposit steeply, to several layers. All four functionals put every checked deposition from a halide, a carbonyl or RuO4 too far uphill, by about half of its enthalpy's mean size, so a lack of growth, or etching, may be false even where they agree. This model missed our pass mark against published processes (70% of each outcome right, and temperatures within 50 K, better than guessing their median and 75% in order). So did an earlier version, whose cases guided its changes. It ran at its own doses, on flat faces, and is fitted to no case, but wasn't built blind to any. Growth counted, self-limited or not, at any temperature that the paper tried, unless one foreign solid stayed favoured. The figures are rev-vdW-DF2's. Its new cases are too few for a pass. Of 6 processes that grew the metal, it grew it in 3, but all of those are just old cases with one more dose. In 6 that grew an oxide or a nitride, it grew no metal, but nothing else either. For 7 precursors, its temperatures of decomposition were a mean 219 K from the published ones (42% of the absolute temperature; +162 K with its sign), or 120 K (23%; +40 K) if their carbon can become graphite, against 85 K for guessing their median. Many of the published ones are only upper bounds, and one is disputed. On the old cases, which are no test of the changes, it grew the metal in 19 of the 24 that did (RPBE in 4, and rev-vdW-DF2 in 2 if every adsorbate crowds every other), and wrongly in 3 of the 11 that didn't. It was off by 78 K (16%; +58 K) in 18 lowest reported temperatures of growth, against 47 K for guessing, and by 267 K (50%; +255 K) in 8 of decomposition, or 126 K (24%; +37 K) with graphite, against 86 K. Temperatures outside 50 to 650 °C count as those ends, and without graphite 9 of the 15 precursors didn't decompose below 650 °C. Most of the processes that grew the metal burn the ligands of Ru, Rh or Ir, and none confirms the model's growth from a chloride, or of a silicide or an aluminide. The model also missed our pass mark on published processes for Co, Cu, Ni, Pt, W and four nitrides, with no silicide or aluminide among them. They were listed beforehand, but the model was then changed after runs on closely related cycles, and a few weren't calculated. In rev-vdW-DF2 it grew the metal in 13 of 15 that did (7 if every adsorbate crowds every other, and 4 in RPBE), though two of those were only a Cu precursor's own decomposition. The count stayed at 13 until more of nitrogen's steps were added, which made it 14, but that came after these results had been seen, so the gain is no test. It grew the metal in just 2 of 12 more that had been set aside as poorer tests. It grew a conducting nitride in 2 of 10 that did, and only from 450 °C. Of 28 that gave an oxide, another nitride or nothing, it wrongly grew the conductor in 11 (4 with that crowding), and nothing in 14. With O₂ or O₃ as the only co-reactant, all 12 processes of Co, Cu, Ni and W really gave oxides, but it gave the metal in 7. It was off by a mean 122 K (23% of the absolute temperature; +89 K with its sign) in 11 lowest reported temperatures of growth, most of all on the nitrides, against 79 K for guessing their median. In 11 temperatures of decomposition, many only bounds and none on Cu or Ni, it was off by 264 K (51%; +264 K), or 135 K (26%; +84 K) with graphite, against 66 K. Those figures count as 650 °C the 2 that didn't grow below that, and the 7 that didn't decompose (1 with graphite)."], "members": [{"member": "Ir(100)", "note": "None up to 923 K in RPBE. With shared crowding, 673 K. At 375 °C rev-vdW-DF2 favours solid C after Ir(acac)3, by 0.36 eV an atom. The model keeps such atoms on top, for another dose to remove, so a real film may be less pure, or that solid. The precursor's carbon has no sink in the model's main runs, so any that stays shuts the face, and limits the growth by assumption. A lack of deposition by the precursor alone, or a window's upper end, is therefore no sign that it's stable. In the other limit, if its carbon can also become graphite with no barrier, which may be too easy, the precursor alone first goes on depositing at 250 °C in rev-vdW-DF2. Only bare C atoms and chains become graphite, so any other fragments can jam the face, and delay that by over 100 K. Near or below the simulated amounts of C*, DFT's layers rebuild the face or react, so their saturation is unsure, and a real face may go on reacting.", "rev-vdW-DF2": 623.0, "r²SCAN+rVV10": 673.0, "optB88-vdW": 598.0}, {"member": "Ir(111)", "note": "None up to 923 K in RPBE. With shared crowding, 698 K. The cycles already deposit from 548 K in rev-vdW-DF2 (solid C), 573 K in r²SCAN+rVV10 (solid C) and 548 K in optB88-vdW (solid C), and only the favouring of that solid keeps this from counting. How much of it would form wasn't calculated. At 375 °C rev-vdW-DF2 favours solid C after Ir(acac)3, by 0.80 eV an atom. The model keeps such atoms on top, for another dose to remove, so a real film may be less pure, or that solid. The precursor's carbon has no sink in the model's main runs, so any that stays shuts the face, and limits the growth by assumption. A lack of deposition by the precursor alone, or a window's upper end, is therefore no sign that it's stable. In the other limit, if its carbon can also become graphite with no barrier, which may be too easy, the precursor alone first goes on depositing at 225 °C in rev-vdW-DF2. Only bare C atoms and chains become graphite, so any other fragments can jam the face, and delay that by over 100 K. At 275 °C in optB88-vdW the cycles don't settle, but swing, and their mean is given. Such swings need the model's uniform layer, and may not be real.", "rev-vdW-DF2": 598.0, "r²SCAN+rVV10": 623.0, "optB88-vdW": 598.0}, {"member": "Ir(211)", "note": "None up to 923 K in RPBE. With shared crowding, 573 K. The cycles already deposit from 523 K in rev-vdW-DF2 (solid C), 523 K in r²SCAN+rVV10 (solid C) and 523 K in optB88-vdW (solid C), and only the favouring of that solid keeps this from counting. How much of it would form wasn't calculated. At 350 °C rev-vdW-DF2 favours solid C after Ir(acac)3, by 0.64 eV an atom. The model keeps such atoms on top, for another dose to remove, so a real film may be less pure, or that solid. In the model all sites are alike, and each fragment and top has the best place that was found, so on this face every site can act as the step's edge, and the terraces have no paths of their own. The precursor's carbon has no sink in the model's main runs, so any that stays shuts the face, and limits the growth by assumption. A lack of deposition by the precursor alone, or a window's upper end, is therefore no sign that it's stable. In the other limit, if its carbon can also become graphite with no barrier, which may be too easy, the precursor alone first goes on depositing at 250 °C in rev-vdW-DF2. Only bare C atoms and chains become graphite, so any other fragments can jam the face, and delay that by over 100 K.", "rev-vdW-DF2": 548.0, "r²SCAN+rVV10": 573.0, "optB88-vdW": 548.0}], "agreement": {"margin": 25.0, "all methods": {"on_each_member's_sign": {"agree": 3, "disagree": 0}, "on_each_pair's_order": {"agree": 2, "disagree": 0, "too_close_to_tell": 1}}, "r²SCAN+rVV10 against rev-vdW-DF2": {"on_each_member's_sign": {"agree": 3, "disagree": 0}, "on_each_pair's_order": {"agree": 2, "disagree": 0, "too_close_to_tell": 1}, "mean_difference": 33.3, "mean_absolute_difference_as_percent_of_the_mean_size": 5.7, "mean_absolute_difference_in_changes_between_members_as_percent_of_their_mean_size": 33.3}, "optB88-vdW against rev-vdW-DF2": {"on_each_member's_sign": {"agree": 3, "disagree": 0}, "on_each_pair's_order": {"agree": 2, "disagree": 0, "too_close_to_tell": 1}, "mean_difference": -8.33, "mean_absolute_difference_as_percent_of_the_mean_size": 1.4, "mean_absolute_difference_in_changes_between_members_as_percent_of_their_mean_size": 33.3}}}, {"quantity": "the lowest temperature at which one dose of the precursor by itself leaves a C atom a nm² in broken ligands, in K", "methods_and_checks": ["Our own mean-field simulations of thermal ALD on one face of the film, every 25 °C from 50 to 650 °C, with rate constants from plane-wave DFT: rev-vdW-DF2's structures and vibrations, and each functional's single points. Doses are 10 Pa of the precursor for 2 s and 100 Pa of each co-reactant for 10 s. optB88-vdW is close kin to rev-vdW-DF2, and RPBE has no dispersion, which can give a molecule a false barrier to landing. The model has only the film's own surface and buries free carbon only where a quantity says so, so it can miss the decomposition that ends a real window. It assumes that by-products never return, so that an uphill cycle can run, that a dose of Si or B limits itself, and that just one layer of a compound film can react in a cycle, and mixes freely. It also assumes that H and a co-reactant's own species don't crowd the precursor's, though in DFT's layers they do. Many windows rest on that, so a note gives rev-vdW-DF2's value with shared crowding where it differs. Each cycle has its own list of steps, whose choice can change a carbon-bearing precursor's growth hundreds of times, and decide whether there is any. A full layer can jam, since a step's products need their whole size in it, which can give a false lack of growth. Growth can be very sensitive to those sizes: making one residue 7% smaller cut one cycle's a hundredfold, and giving fragments that differ only in H their own sizes, in place of one, moved some onsets by over 200 K, in several functionals alike. Growth counts as the film's where it's near its composition, the precursor doesn't go on depositing with its residues, and no one foreign solid stays favoured, with over one atom a nm² of its foreign elements on the face, through all the doses (in unlimited growth, the precursor's) of the last cycle, or of most of the last ones where they swing. One usually is after some dose, so a real film may be impure. Growth doesn't count as self-limited where a longer dose of the precursor, or of a co-reactant with Al or Zn, was found to raise the deposit steeply, to several layers. All four functionals put every checked deposition from a halide, a carbonyl or RuO4 too far uphill, by about half of its enthalpy's mean size, so a lack of growth, or etching, may be false even where they agree. This model missed our pass mark against published processes (70% of each outcome right, and temperatures within 50 K, better than guessing their median and 75% in order). So did an earlier version, whose cases guided its changes. It ran at its own doses, on flat faces, and is fitted to no case, but wasn't built blind to any. Growth counted, self-limited or not, at any temperature that the paper tried, unless one foreign solid stayed favoured. The figures are rev-vdW-DF2's. Its new cases are too few for a pass. Of 6 processes that grew the metal, it grew it in 3, but all of those are just old cases with one more dose. In 6 that grew an oxide or a nitride, it grew no metal, but nothing else either. For 7 precursors, its temperatures of decomposition were a mean 219 K from the published ones (42% of the absolute temperature; +162 K with its sign), or 120 K (23%; +40 K) if their carbon can become graphite, against 85 K for guessing their median. Many of the published ones are only upper bounds, and one is disputed. On the old cases, which are no test of the changes, it grew the metal in 19 of the 24 that did (RPBE in 4, and rev-vdW-DF2 in 2 if every adsorbate crowds every other), and wrongly in 3 of the 11 that didn't. It was off by 78 K (16%; +58 K) in 18 lowest reported temperatures of growth, against 47 K for guessing, and by 267 K (50%; +255 K) in 8 of decomposition, or 126 K (24%; +37 K) with graphite, against 86 K. Temperatures outside 50 to 650 °C count as those ends, and without graphite 9 of the 15 precursors didn't decompose below 650 °C. Most of the processes that grew the metal burn the ligands of Ru, Rh or Ir, and none confirms the model's growth from a chloride, or of a silicide or an aluminide. The model also missed our pass mark on published processes for Co, Cu, Ni, Pt, W and four nitrides, with no silicide or aluminide among them. They were listed beforehand, but the model was then changed after runs on closely related cycles, and a few weren't calculated. In rev-vdW-DF2 it grew the metal in 13 of 15 that did (7 if every adsorbate crowds every other, and 4 in RPBE), though two of those were only a Cu precursor's own decomposition. The count stayed at 13 until more of nitrogen's steps were added, which made it 14, but that came after these results had been seen, so the gain is no test. It grew the metal in just 2 of 12 more that had been set aside as poorer tests. It grew a conducting nitride in 2 of 10 that did, and only from 450 °C. Of 28 that gave an oxide, another nitride or nothing, it wrongly grew the conductor in 11 (4 with that crowding), and nothing in 14. With O₂ or O₃ as the only co-reactant, all 12 processes of Co, Cu, Ni and W really gave oxides, but it gave the metal in 7. It was off by a mean 122 K (23% of the absolute temperature; +89 K with its sign) in 11 lowest reported temperatures of growth, most of all on the nitrides, against 79 K for guessing their median. In 11 temperatures of decomposition, many only bounds and none on Cu or Ni, it was off by 264 K (51%; +264 K), or 135 K (26%; +84 K) with graphite, against 66 K. Those figures count as 650 °C the 2 that didn't grow below that, and the 7 that didn't decompose (1 with graphite)."], "members": [{"member": "Ir(100)", "note": "None up to 923 K in RPBE. Perhaps lower in rev-vdW-DF2, r²SCAN+rVV10 and optB88-vdW. The precursor's carbon has no sink in the model's main runs, so any that stays shuts the face, and limits the growth by assumption. A lack of deposition by the precursor alone, or a window's upper end, is therefore no sign that it's stable. In the other limit, if its carbon can also become graphite with no barrier, which may be too easy, the precursor alone first goes on depositing at 250 °C in rev-vdW-DF2. Only bare C atoms and chains become graphite, so any other fragments can jam the face, and delay that by over 100 K. Near or below the simulated amounts of C*, DFT's layers rebuild the face or react, so their saturation is unsure, and a real face may go on reacting.", "rev-vdW-DF2": 323.0, "r²SCAN+rVV10": 323.0, "optB88-vdW": 323.0}, {"member": "Ir(111)", "note": "None up to 923 K in RPBE. Perhaps lower in rev-vdW-DF2, r²SCAN+rVV10 and optB88-vdW. The precursor's carbon has no sink in the model's main runs, so any that stays shuts the face, and limits the growth by assumption. A lack of deposition by the precursor alone, or a window's upper end, is therefore no sign that it's stable. In the other limit, if its carbon can also become graphite with no barrier, which may be too easy, the precursor alone first goes on depositing at 225 °C in rev-vdW-DF2. Only bare C atoms and chains become graphite, so any other fragments can jam the face, and delay that by over 100 K.", "rev-vdW-DF2": 323.0, "r²SCAN+rVV10": 323.0, "optB88-vdW": 323.0}, {"member": "Ir(211)", "note": "None up to 923 K in RPBE. Perhaps lower in rev-vdW-DF2, r²SCAN+rVV10 and optB88-vdW. In the model all sites are alike, and each fragment and top has the best place that was found, so on this face every site can act as the step's edge, and the terraces have no paths of their own. The precursor's carbon has no sink in the model's main runs, so any that stays shuts the face, and limits the growth by assumption. A lack of deposition by the precursor alone, or a window's upper end, is therefore no sign that it's stable. In the other limit, if its carbon can also become graphite with no barrier, which may be too easy, the precursor alone first goes on depositing at 250 °C in rev-vdW-DF2. Only bare C atoms and chains become graphite, so any other fragments can jam the face, and delay that by over 100 K.", "rev-vdW-DF2": 323.0, "r²SCAN+rVV10": 323.0, "optB88-vdW": 323.0}], "agreement": {"margin": 25.0, "all methods": {"on_each_member's_sign": {"agree": 3, "disagree": 0}, "on_each_pair's_order": {"agree": 0, "disagree": 0, "too_close_to_tell": 3}}, "r²SCAN+rVV10 against rev-vdW-DF2": {"on_each_member's_sign": {"agree": 3, "disagree": 0}, "on_each_pair's_order": {"agree": 0, "disagree": 0, "too_close_to_tell": 3}, "mean_difference": 0.0, "mean_absolute_difference_as_percent_of_the_mean_size": 0.0, "mean_absolute_difference_in_changes_between_members_as_percent_of_their_mean_size": null}, "optB88-vdW against rev-vdW-DF2": {"on_each_member's_sign": {"agree": 3, "disagree": 0}, "on_each_pair's_order": {"agree": 0, "disagree": 0, "too_close_to_tell": 3}, "mean_difference": 0.0, "mean_absolute_difference_as_percent_of_the_mean_size": 0.0, "mean_absolute_difference_in_changes_between_members_as_percent_of_their_mean_size": null}}}, {"quantity": "the lowest temperature at which the precursor by itself goes on depositing if its carbon can also become graphite with no barrier, in K", "methods_and_checks": ["Our own mean-field simulations of thermal ALD on one face of the film, every 25 °C from 50 to 650 °C, with rate constants from plane-wave DFT: rev-vdW-DF2's structures and vibrations, and each functional's single points. Doses are 10 Pa of the precursor for 2 s and 100 Pa of each co-reactant for 10 s. optB88-vdW is close kin to rev-vdW-DF2, and RPBE has no dispersion, which can give a molecule a false barrier to landing. The model has only the film's own surface and buries free carbon only where a quantity says so, so it can miss the decomposition that ends a real window. It assumes that by-products never return, so that an uphill cycle can run, that a dose of Si or B limits itself, and that just one layer of a compound film can react in a cycle, and mixes freely. It also assumes that H and a co-reactant's own species don't crowd the precursor's, though in DFT's layers they do. Many windows rest on that, so a note gives rev-vdW-DF2's value with shared crowding where it differs. Each cycle has its own list of steps, whose choice can change a carbon-bearing precursor's growth hundreds of times, and decide whether there is any. A full layer can jam, since a step's products need their whole size in it, which can give a false lack of growth. Growth can be very sensitive to those sizes: making one residue 7% smaller cut one cycle's a hundredfold, and giving fragments that differ only in H their own sizes, in place of one, moved some onsets by over 200 K, in several functionals alike. Growth counts as the film's where it's near its composition, the precursor doesn't go on depositing with its residues, and no one foreign solid stays favoured, with over one atom a nm² of its foreign elements on the face, through all the doses (in unlimited growth, the precursor's) of the last cycle, or of most of the last ones where they swing. One usually is after some dose, so a real film may be impure. Growth doesn't count as self-limited where a longer dose of the precursor, or of a co-reactant with Al or Zn, was found to raise the deposit steeply, to several layers. All four functionals put every checked deposition from a halide, a carbonyl or RuO4 too far uphill, by about half of its enthalpy's mean size, so a lack of growth, or etching, may be false even where they agree. This model missed our pass mark against published processes (70% of each outcome right, and temperatures within 50 K, better than guessing their median and 75% in order). So did an earlier version, whose cases guided its changes. It ran at its own doses, on flat faces, and is fitted to no case, but wasn't built blind to any. Growth counted, self-limited or not, at any temperature that the paper tried, unless one foreign solid stayed favoured. The figures are rev-vdW-DF2's. Its new cases are too few for a pass. Of 6 processes that grew the metal, it grew it in 3, but all of those are just old cases with one more dose. In 6 that grew an oxide or a nitride, it grew no metal, but nothing else either. For 7 precursors, its temperatures of decomposition were a mean 219 K from the published ones (42% of the absolute temperature; +162 K with its sign), or 120 K (23%; +40 K) if their carbon can become graphite, against 85 K for guessing their median. Many of the published ones are only upper bounds, and one is disputed. On the old cases, which are no test of the changes, it grew the metal in 19 of the 24 that did (RPBE in 4, and rev-vdW-DF2 in 2 if every adsorbate crowds every other), and wrongly in 3 of the 11 that didn't. It was off by 78 K (16%; +58 K) in 18 lowest reported temperatures of growth, against 47 K for guessing, and by 267 K (50%; +255 K) in 8 of decomposition, or 126 K (24%; +37 K) with graphite, against 86 K. Temperatures outside 50 to 650 °C count as those ends, and without graphite 9 of the 15 precursors didn't decompose below 650 °C. Most of the processes that grew the metal burn the ligands of Ru, Rh or Ir, and none confirms the model's growth from a chloride, or of a silicide or an aluminide. The model also missed our pass mark on published processes for Co, Cu, Ni, Pt, W and four nitrides, with no silicide or aluminide among them. They were listed beforehand, but the model was then changed after runs on closely related cycles, and a few weren't calculated. In rev-vdW-DF2 it grew the metal in 13 of 15 that did (7 if every adsorbate crowds every other, and 4 in RPBE), though two of those were only a Cu precursor's own decomposition. The count stayed at 13 until more of nitrogen's steps were added, which made it 14, but that came after these results had been seen, so the gain is no test. It grew the metal in just 2 of 12 more that had been set aside as poorer tests. It grew a conducting nitride in 2 of 10 that did, and only from 450 °C. Of 28 that gave an oxide, another nitride or nothing, it wrongly grew the conductor in 11 (4 with that crowding), and nothing in 14. With O₂ or O₃ as the only co-reactant, all 12 processes of Co, Cu, Ni and W really gave oxides, but it gave the metal in 7. It was off by a mean 122 K (23% of the absolute temperature; +89 K with its sign) in 11 lowest reported temperatures of growth, most of all on the nitrides, against 79 K for guessing their median. In 11 temperatures of decomposition, many only bounds and none on Cu or Ni, it was off by 264 K (51%; +264 K), or 135 K (26%; +84 K) with graphite, against 66 K. Those figures count as 650 °C the 2 that didn't grow below that, and the 7 that didn't decompose (1 with graphite)."], "members": [{"member": "Ir(100)", "note": "No temperature can be given in RPBE. With shared crowding, 498 K. The precursor's carbon has no sink in the model's main runs, so any that stays shuts the face, and limits the growth by assumption. A lack of deposition by the precursor alone, or a window's upper end, is therefore no sign that it's stable. In the other limit, if its carbon can also become graphite with no barrier, which may be too easy, the precursor alone first goes on depositing at 250 °C in rev-vdW-DF2. Only bare C atoms and chains become graphite, so any other fragments can jam the face, and delay that by over 100 K. Near or below the simulated amounts of C*, DFT's layers rebuild the face or react, so their saturation is unsure, and a real face may go on reacting.", "rev-vdW-DF2": 523.0, "r²SCAN+rVV10": 548.0, "optB88-vdW": 523.0}, {"member": "Ir(111)", "note": "No temperature can be given in RPBE. The precursor's carbon has no sink in the model's main runs, so any that stays shuts the face, and limits the growth by assumption. A lack of deposition by the precursor alone, or a window's upper end, is therefore no sign that it's stable. In the other limit, if its carbon can also become graphite with no barrier, which may be too easy, the precursor alone first goes on depositing at 225 °C in rev-vdW-DF2. Only bare C atoms and chains become graphite, so any other fragments can jam the face, and delay that by over 100 K.", "rev-vdW-DF2": 498.0, "r²SCAN+rVV10": 548.0, "optB88-vdW": 498.0}, {"member": "Ir(211)", "note": "No temperature can be given in RPBE. In the model all sites are alike, and each fragment and top has the best place that was found, so on this face every site can act as the step's edge, and the terraces have no paths of their own. The precursor's carbon has no sink in the model's main runs, so any that stays shuts the face, and limits the growth by assumption. A lack of deposition by the precursor alone, or a window's upper end, is therefore no sign that it's stable. In the other limit, if its carbon can also become graphite with no barrier, which may be too easy, the precursor alone first goes on depositing at 250 °C in rev-vdW-DF2. Only bare C atoms and chains become graphite, so any other fragments can jam the face, and delay that by over 100 K.", "rev-vdW-DF2": 523.0, "r²SCAN+rVV10": 548.0, "optB88-vdW": 498.0}], "agreement": {"margin": 25.0, "all methods": {"on_each_member's_sign": {"agree": 3, "disagree": 0}, "on_each_pair's_order": {"agree": 0, "disagree": 0, "too_close_to_tell": 3}}, "r²SCAN+rVV10 against rev-vdW-DF2": {"on_each_member's_sign": {"agree": 3, "disagree": 0}, "on_each_pair's_order": {"agree": 0, "disagree": 0, "too_close_to_tell": 3}, "mean_difference": 33.3, "mean_absolute_difference_as_percent_of_the_mean_size": 6.5, "mean_absolute_difference_in_changes_between_members_as_percent_of_their_mean_size": null}, "optB88-vdW against rev-vdW-DF2": {"on_each_member's_sign": {"agree": 3, "disagree": 0}, "on_each_pair's_order": {"agree": 0, "disagree": 0, "too_close_to_tell": 3}, "mean_difference": -8.33, "mean_absolute_difference_as_percent_of_the_mean_size": 1.6, "mean_absolute_difference_in_changes_between_members_as_percent_of_their_mean_size": null}}}, {"quantity": "the width of the film's window of self-limited growth up to 400 °C, in K (25 for each temperature in it)", "methods_and_checks": ["Our own mean-field simulations of thermal ALD on one face of the film, every 25 °C from 50 to 650 °C, with rate constants from plane-wave DFT: rev-vdW-DF2's structures and vibrations, and each functional's single points. Doses are 10 Pa of the precursor for 2 s and 100 Pa of each co-reactant for 10 s. optB88-vdW is close kin to rev-vdW-DF2, and RPBE has no dispersion, which can give a molecule a false barrier to landing. The model has only the film's own surface and buries free carbon only where a quantity says so, so it can miss the decomposition that ends a real window. It assumes that by-products never return, so that an uphill cycle can run, that a dose of Si or B limits itself, and that just one layer of a compound film can react in a cycle, and mixes freely. It also assumes that H and a co-reactant's own species don't crowd the precursor's, though in DFT's layers they do. Many windows rest on that, so a note gives rev-vdW-DF2's value with shared crowding where it differs. Each cycle has its own list of steps, whose choice can change a carbon-bearing precursor's growth hundreds of times, and decide whether there is any. A full layer can jam, since a step's products need their whole size in it, which can give a false lack of growth. Growth can be very sensitive to those sizes: making one residue 7% smaller cut one cycle's a hundredfold, and giving fragments that differ only in H their own sizes, in place of one, moved some onsets by over 200 K, in several functionals alike. Growth counts as the film's where it's near its composition, the precursor doesn't go on depositing with its residues, and no one foreign solid stays favoured, with over one atom a nm² of its foreign elements on the face, through all the doses (in unlimited growth, the precursor's) of the last cycle, or of most of the last ones where they swing. One usually is after some dose, so a real film may be impure. Growth doesn't count as self-limited where a longer dose of the precursor, or of a co-reactant with Al or Zn, was found to raise the deposit steeply, to several layers. All four functionals put every checked deposition from a halide, a carbonyl or RuO4 too far uphill, by about half of its enthalpy's mean size, so a lack of growth, or etching, may be false even where they agree. This model missed our pass mark against published processes (70% of each outcome right, and temperatures within 50 K, better than guessing their median and 75% in order). So did an earlier version, whose cases guided its changes. It ran at its own doses, on flat faces, and is fitted to no case, but wasn't built blind to any. Growth counted, self-limited or not, at any temperature that the paper tried, unless one foreign solid stayed favoured. The figures are rev-vdW-DF2's. Its new cases are too few for a pass. Of 6 processes that grew the metal, it grew it in 3, but all of those are just old cases with one more dose. In 6 that grew an oxide or a nitride, it grew no metal, but nothing else either. For 7 precursors, its temperatures of decomposition were a mean 219 K from the published ones (42% of the absolute temperature; +162 K with its sign), or 120 K (23%; +40 K) if their carbon can become graphite, against 85 K for guessing their median. Many of the published ones are only upper bounds, and one is disputed. On the old cases, which are no test of the changes, it grew the metal in 19 of the 24 that did (RPBE in 4, and rev-vdW-DF2 in 2 if every adsorbate crowds every other), and wrongly in 3 of the 11 that didn't. It was off by 78 K (16%; +58 K) in 18 lowest reported temperatures of growth, against 47 K for guessing, and by 267 K (50%; +255 K) in 8 of decomposition, or 126 K (24%; +37 K) with graphite, against 86 K. Temperatures outside 50 to 650 °C count as those ends, and without graphite 9 of the 15 precursors didn't decompose below 650 °C. Most of the processes that grew the metal burn the ligands of Ru, Rh or Ir, and none confirms the model's growth from a chloride, or of a silicide or an aluminide. The model also missed our pass mark on published processes for Co, Cu, Ni, Pt, W and four nitrides, with no silicide or aluminide among them. They were listed beforehand, but the model was then changed after runs on closely related cycles, and a few weren't calculated. In rev-vdW-DF2 it grew the metal in 13 of 15 that did (7 if every adsorbate crowds every other, and 4 in RPBE), though two of those were only a Cu precursor's own decomposition. The count stayed at 13 until more of nitrogen's steps were added, which made it 14, but that came after these results had been seen, so the gain is no test. It grew the metal in just 2 of 12 more that had been set aside as poorer tests. It grew a conducting nitride in 2 of 10 that did, and only from 450 °C. Of 28 that gave an oxide, another nitride or nothing, it wrongly grew the conductor in 11 (4 with that crowding), and nothing in 14. With O₂ or O₃ as the only co-reactant, all 12 processes of Co, Cu, Ni and W really gave oxides, but it gave the metal in 7. It was off by a mean 122 K (23% of the absolute temperature; +89 K with its sign) in 11 lowest reported temperatures of growth, most of all on the nitrides, against 79 K for guessing their median. In 11 temperatures of decomposition, many only bounds and none on Cu or Ni, it was off by 264 K (51%; +264 K), or 135 K (26%; +84 K) with graphite, against 66 K. Those figures count as 650 °C the 2 that didn't grow below that, and the 7 that didn't decompose (1 with graphite)."], "members": [{"member": "Ir(100)", "note": "With shared crowding, 25 K. The precursor's own deposition leaves 0 K of rev-vdW-DF2's window if its carbon can also become graphite with no barrier. At 375 °C rev-vdW-DF2 favours solid C after Ir(acac)3, by 0.36 eV an atom. The model keeps such atoms on top, for another dose to remove, so a real film may be less pure, or that solid. The precursor's carbon has no sink in the model's main runs, so any that stays shuts the face, and limits the growth by assumption. A lack of deposition by the precursor alone, or a window's upper end, is therefore no sign that it's stable. In the other limit, if its carbon can also become graphite with no barrier, which may be too easy, the precursor alone first goes on depositing at 250 °C in rev-vdW-DF2. Only bare C atoms and chains become graphite, so any other fragments can jam the face, and delay that by over 100 K. Near or below the simulated amounts of C*, DFT's layers rebuild the face or react, so their saturation is unsure, and a real face may go on reacting.", "rev-vdW-DF2": 75.0, "r²SCAN+rVV10": 25.0, "optB88-vdW": 100.0, "RPBE": 0.0}, {"member": "Ir(111)", "note": "With shared crowding, 0 K. The precursor's own deposition leaves 0 K of rev-vdW-DF2's window if its carbon can also become graphite with no barrier. At 375 °C rev-vdW-DF2 favours solid C after Ir(acac)3, by 0.80 eV an atom. The model keeps such atoms on top, for another dose to remove, so a real film may be less pure, or that solid. The precursor's carbon has no sink in the model's main runs, so any that stays shuts the face, and limits the growth by assumption. A lack of deposition by the precursor alone, or a window's upper end, is therefore no sign that it's stable. In the other limit, if its carbon can also become graphite with no barrier, which may be too easy, the precursor alone first goes on depositing at 225 °C in rev-vdW-DF2. Only bare C atoms and chains become graphite, so any other fragments can jam the face, and delay that by over 100 K. At 275 °C in optB88-vdW the cycles don't settle, but swing, and their mean is given. Such swings need the model's uniform layer, and may not be real.", "rev-vdW-DF2": 100.0, "r²SCAN+rVV10": 75.0, "optB88-vdW": 100.0, "RPBE": 0.0}, {"member": "Ir(211)", "note": "With shared crowding, 125 K. The precursor's own deposition leaves 0 K of rev-vdW-DF2's window if its carbon can also become graphite with no barrier. At 350 °C rev-vdW-DF2 favours solid C after Ir(acac)3, by 0.64 eV an atom. The model keeps such atoms on top, for another dose to remove, so a real film may be less pure, or that solid. In the model all sites are alike, and each fragment and top has the best place that was found, so on this face every site can act as the step's edge, and the terraces have no paths of their own. The precursor's carbon has no sink in the model's main runs, so any that stays shuts the face, and limits the growth by assumption. A lack of deposition by the precursor alone, or a window's upper end, is therefore no sign that it's stable. In the other limit, if its carbon can also become graphite with no barrier, which may be too easy, the precursor alone first goes on depositing at 250 °C in rev-vdW-DF2. Only bare C atoms and chains become graphite, so any other fragments can jam the face, and delay that by over 100 K.", "rev-vdW-DF2": 150.0, "r²SCAN+rVV10": 125.0, "optB88-vdW": 150.0, "RPBE": 0.0}], "agreement": {"margin": 25.0, "all methods but RPBE": {"on_each_member's_sign": {"agree": 2, "disagree": 0, "too_close_to_tell": 1}, "on_each_pair's_order": {"agree": 2, "disagree": 0, "too_close_to_tell": 1}}, "all methods": {"on_each_member's_sign": {"agree": 0, "disagree": 0, "too_close_to_tell": 3}, "on_each_pair's_order": {"agree": 0, "disagree": 0, "too_close_to_tell": 3}}, "r²SCAN+rVV10 against rev-vdW-DF2": {"on_each_member's_sign": {"agree": 2, "disagree": 0, "too_close_to_tell": 1}, "on_each_pair's_order": {"agree": 2, "disagree": 0, "too_close_to_tell": 1}, "mean_difference": -33.3, "mean_absolute_difference_as_percent_of_the_mean_size": 30.8, "mean_absolute_difference_in_changes_between_members_as_percent_of_their_mean_size": 33.3}, "optB88-vdW against rev-vdW-DF2": {"on_each_member's_sign": {"agree": 3, "disagree": 0}, "on_each_pair's_order": {"agree": 2, "disagree": 0, "too_close_to_tell": 1}, "mean_difference": 8.33, "mean_absolute_difference_as_percent_of_the_mean_size": 7.7, "mean_absolute_difference_in_changes_between_members_as_percent_of_their_mean_size": 33.3}, "RPBE against rev-vdW-DF2": {"on_each_member's_sign": {"agree": 0, "disagree": 0, "too_close_to_tell": 3}, "on_each_pair's_order": {"agree": 0, "disagree": 0, "too_close_to_tell": 3}, "mean_difference": -108.0, "mean_absolute_difference_as_percent_of_the_mean_size": 100.0, "mean_absolute_difference_in_changes_between_members_as_percent_of_their_mean_size": 100.0}}}]}